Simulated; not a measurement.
{"material": "P6₃/mmc Tb(10-11) on R-3m SrZrN₂(10-14)", "family": "metals on semiconductors and insulators", "design": {"substrate": "SrZrN2", "film": "Tb", "fit": 1}, "method": "One abrupt interface between two stoichiometric slabs in vacuum, at 0 K, with the film strained to the substrate. Indices are on the axes of each space group's standard setting. Each crystal was relaxed beforehand in r²SCAN+rVV10 in VASP. The learned potential PET-MAD ranked its faces and endings, and with D3 chose the arrangement, and but for magnetic metals and some other magnets set the film's thinning and inner displacements and each slab's far face, which DFT holds as they are. r²SCAN+rVV10 in our DFT code (PAW, 480 eV, dipole correction) relaxed up to 6 Å on each side of the interface, and the same atoms of each slab alone, for up to three pairs of endings. The values are those of the pair with the highest work of separation less the cost of its two cuts, which is the potential's less what the bare slabs gain in DFT. Band edges are those of the unstrained bulk crystals in HSE06, plus any spin–orbit shift from r²SCAN in VASP, lined up by the atoms' potentials in each slab's middle, and followed to the interface along any field there.", "check_against_measurements": {"summary": "The barriers were compared with published measurements on 249 pairs, whatever face was measured and with a pair's two barriers related by its measured gap, and were 0.45 eV off for electrons and 0.53 for holes (root mean square), with the largest misses on wide gaps. Their differences between two substrates under one metal beat predicting none, though for electrons only narrowly without the gaps of over 5 eV, but those between two metals on one substrate didn't: they were 0.44 eV off against 0.38, though 70% of those measured at 0.2 eV or more had the right sign. The works were compared with those of 62 pairs, mostly from liquid drops on ceramics or glass and then raised by 28% (the median by which the solid metals' calculated surface energies exceed their liquids' measured surface tensions), and were 0.76 J/m² too high on average, most of all on nitrides, SiC and diamond, and their differences were worse than predicting none (1.04 against 0.54 J/m²). The dipole is unchecked. Where two metals' barriers were calculated to differ by 0.65 eV or more, the measured difference was typically a third of that, so a ranking of metals is the calculation's, and may not hold in real contacts. The 25 electron barriers that were calculated at 0.6 eV or less, with 1.5 eV or more for holes, were 0.5 eV too low on average. About a fifth of the library was added after this comparison: most of its magnets, ordered alloys and semimetals, every crystal of over 24 atoms, and those with Pr, Nd or a noble gas. Eleven electron barriers with those metals, seven of them Cr's, were then 0.77 eV off, or 0.43 without Cr on BN, which was 2.2 eV too low. Three more were stopped unfinished.", "properties": {"electron barrier": {"bar": "missed, with an error in a change of substrate of 0.63 eV, against a bar of 0.40 and 1.31 for predicting no change", "least_change_taken_as_resolved": "0.65 eV"}, "hole barrier": {"bar": "missed, with an error in a change of substrate of 0.80 eV, against a bar of 0.40 and 1.71 for predicting no change", "least_change_taken_as_resolved": "0.8 eV"}}, "failed": {"a barrier's change between two metals on one substrate": "an error of 0.44 eV, against a bar of 0.40 and 0.38 for predicting no change", "work of separation": "an error in a change of 1.04 J/m², against a bar of 0.45 and 0.54 for predicting no change"}}, "known_limit": "Against measurements of liquid metals on crystals with a gap, this method's works of separation did worse than predicting no change. They are those of ideal, clean faces, and can be many times the measured ones, above all on diamond, SiC and nitrides. Where our DFT code holds a lanthanide's 4f shell in the core, it uses pslibrary's PAW files with an added f projector. That projector was set by agreement with VASP, so a repeat in VASP isn't wholly independent. Our DFT code often warns that a k-mesh, which is shifted off Γ, lacks the crystal's symmetry. For 107 bulk crystals with that warning, the HSE06 gaps were within 0.1 eV of VASP's. Its effect on the slabs is untested.", "warnings": ["The 4f electrons of Tb are held in the core, as for a trivalent atom, by pslibrary's PAW files with an added f projector that was set by agreement with VASP.", "Nothing tests how far the two crystals would react in time, or whether this interface could be grown. Other faces, endings or oxygen contents can give very different values."], "caution": "Some of these results are doubtful; see the notes after them.", "substrate": {"formula": "SrZrN2", "space_group": "R-3m", "lattice_lengths_A": [3.37, 3.37, 17.731], "face": "(10-14)", "cells_in_the_ending": 1, "outer_planes_before_relaxing": "SrZrN, N at 0.3 Å, SrZrN at 2.5 Å, N at 2.8 Å", "on_the_relaxed_bare_face": "each element's outermost atom lies at a depth of 0.0 Å for Sr, 0.2 Å for N and 0.4 Å for Zr", "hse06_gap_eV": 1.15, "r2scan_rvv10_gap_without_spin_orbit_coupling_eV": 0.6, "spin_orbit_coupling_included": true, "bare_ionisation_energy_eV": 3.49, "bare_electron_affinity_eV": 2.35}, "film": {"formula": "Tb", "space_group": "P6_3/mmc", "lattice_lengths_A": [3.636, 3.636, 5.632], "face": "(10-11)", "cells_in_the_ending": 1, "outer_planes_before_relaxing": "Tb, Tb at 0.5 Å, Tb at 2.7 Å", "note": "The lattice lengths are the unstrained crystal's, and the bare levels the strained film's.", "bare_work_function_eV": 3.23}, "fit": "4 cells of Tb(10-11) on 4 of SrZrN₂(10-14), with [11-2-3] along [1-210], in 95.4 Å² and 200 atoms; the film is strained by +3.0% and −1.3% in the plane and −0.5% along its normal", "values": {"electron_barrier_eV": -0.28, "hole_barrier_eV": 1.43, "work_of_separation_J_per_m2": 1.82, "shortest_distance_across_A": 2.24, "interface_dipole_eV": 1.17}, "standard_errors": {"electron_barrier_eV": 0.28, "hole_barrier_eV": 0.28, "interface_dipole_eV": 0.28}, "definitions": {"electron_barrier_eV": "The substrate's conduction edge less the Fermi level.", "hole_barrier_eV": "The Fermi level less the substrate's valence edge.", "work_of_separation_J_per_m2": "The energy to part the interface into two relaxed slabs, with the film still strained.", "shortest_distance_across_A": "The shortest distance between an atom of the substrate and one of the film.", "interface_dipole_eV": "How far joining raises the film's levels against the substrate's, from where a common vacuum level puts them.", "standard_errors": "Rough allowances for tied endings, a field in a slab, charge in r²SCAN's bands or a semimetal's gap on the k-mesh. They aren't statistical, and leave out the method's own error."}, "search": ["the learned potential PET-MAD, with D3's dispersion, relaxed 32 placings, and has a work of separation of 1.62 J/m² for this one", "SrZrN₂ ends, before relaxing and in one cell of its face, in SrZrN, N at 0.3 Å, SrZrN at 2.5 Å, N at 2.8 Å", "Tb ends, before relaxing and in one cell of its face, in Tb, Tb at 0.5 Å, Tb at 2.7 Å", "the potential has no spin, and was given Y in place of Tb"], "other_endings": [], "bonding": "shortest distance across 2.24 Å (Tb–N, the film's atom first); contacts within 1.17 times their covalent radii and 0.7 Å of both atoms' shortest: Tb–N 8.4 per nm² at 2.24–2.49 Å", "structure": {"cell_A": [[-6.739, 0.0, 0.0], [-3.37, -14.152, 0.0], [0.0, 0.0, 50.4]], "symbols": "N Sr Zr N N Sr Zr N N Sr Zr N N Sr Zr N N Sr Zr N N Sr Zr N N Sr Zr N N Sr Zr N N Sr Zr N N Sr Zr N N Sr Zr N N Sr Zr N N Sr Zr N N Sr Zr N N Sr Zr N N Sr Zr N N Sr Zr N N Sr Zr N N Sr Zr N N Sr Zr N N Sr Zr N N Sr Zr N N Sr Zr N N Sr Zr N N Sr Zr N N Sr Zr N N Sr Zr N N Sr Zr N N Sr Zr N N Sr Zr N N Sr Zr N N Sr Zr N N Sr Zr N N Sr Zr N N Sr Zr N N Sr Zr N N Sr Zr N N Sr Zr N N Sr Zr N N Sr Zr N Tb Tb Tb Tb Tb Tb Tb Tb Tb Tb Tb Tb Tb Tb Tb Tb Tb Tb Tb Tb Tb Tb Tb Tb Tb Tb Tb Tb Tb Tb Tb Tb Tb Tb Tb Tb Tb Tb Tb Tb", "substrate_atoms": 160, "positions_from_the_learned_potential_A": [[-3.38, -5.33, 7.57], [-5.05, -0.34, 7.34], [-5.05, -3.89, 7.78], [-3.38, -2.31, 7.78], [-5.06, -3.76, 9.85], [-3.37, -5.8, 10.02], [-3.37, -2.16, 9.98], [-5.06, -0.7, 10.14], [-3.37, -2.14, 12.27], [-5.05, -4.16, 12.43], [-5.05, -0.62, 12.43], [-3.37, -6.17, 12.59], [-5.05, -0.54, 14.71], [-3.37, -2.55, 14.87], [-3.37, -6.09, 14.87], [-5.05, -4.57, 15.03], [-3.37, -6.01, 17.15], [-5.05, -0.95, 17.31], [-5.05, -4.49, 17.31], [-3.37, -2.96, 17.47], [-5.05, -4.4, 19.58], [-3.37, -6.42, 19.74], [-3.37, -2.88, 19.74], [-5.05, -1.36, 19.91], [-3.37, -2.8, 22.02], [-5.05, -4.81, 22.18], [-5.05, -1.28, 22.18], [-3.37, -6.83, 22.34], [-5.05, -1.2, 24.46], [-3.37, -3.21, 24.62], [-3.37, -6.75, 24.62], [-5.05, -5.22, 24.78], [-3.38, -6.67, 26.9], [-5.07, -1.57, 27.03], [-5.07, -5.17, 27.01], [-3.39, -3.62, 27.19], [-5.07, -5.02, 29.38], [-6.7, -7.01, 29.53], [-6.78, -3.54, 29.34], [-5.11, -2.04, 29.75], [-6.75, -5.33, 7.57], [-1.68, -0.34, 7.34], [-1.68, -3.89, 7.78], [-6.75, -2.31, 7.78], [-1.69, -3.76, 9.85], [-6.74, -5.8, 10.02], [-6.74, -2.16, 9.98], [-1.69, -0.7, 10.14], [-6.74, -2.14, 12.27], [-1.68, -4.16, 12.43], [-1.68, -0.62, 12.43], [-6.74, -6.17, 12.59], [-1.68, -0.54, 14.71], [-6.74, -2.55, 14.87], [-6.74, -6.09, 14.87], [-1.68, -4.57, 15.03], [-6.74, -6.01, 17.15], [-1.68, -0.95, 17.31], [-1.68, -4.49, 17.31], [-6.74, -2.96, 17.47], [-1.68, -4.4, 19.58], [-6.74, -6.42, 19.74], [-6.74, -2.88, 19.74], [-1.68, -1.36, 19.91], [-6.74, -2.8, 22.02], [-1.68, -4.81, 22.18], [-1.68, -1.28, 22.18], [-6.74, -6.83, 22.34], [-1.68, -1.2, 24.46], [-6.74, -3.21, 24.62], [-6.74, -6.75, 24.62], [-1.68, -5.22, 24.78], [-6.74, -6.67, 26.91], [-1.7, -1.58, 27.03], [-1.69, -5.17, 27.02], [-6.76, -3.62, 27.2], [-1.7, -5.07, 29.4], [-3.39, -7.01, 29.48], [-3.44, -3.55, 29.31], [-1.74, -2.04, 29.64], [-3.38, -12.4, 7.57], [-5.05, -7.42, 7.34], [-5.05, -10.96, 7.78], [-3.38, -9.39, 7.78], [-5.06, -10.84, 9.85], [-3.37, -12.88, 10.02], [-3.37, -9.23, 9.98], [-5.06, -7.78, 10.14], [-3.37, -9.22, 12.27], [-5.05, -11.23, 12.43], [-5.05, -7.69, 12.43], [-3.37, -13.25, 12.59], [-5.05, -7.61, 14.71], [-3.37, -9.63, 14.87], [-3.37, -13.17, 14.87], [-5.05, -11.64, 15.03], [-3.37, -13.09, 17.15], [-5.05, -8.02, 17.31], [-5.05, -11.56, 17.31], [-3.37, -10.04, 17.47], [-5.05, -11.48, 19.58], [-3.37, -13.5, 19.74], [-3.37, -9.96, 19.74], [-5.05, -8.43, 19.91], [-3.37, -9.88, 22.02], [-5.05, -11.89, 22.18], [-5.05, -8.35, 22.18], [-3.37, -13.9, 22.34], [-5.05, -8.27, 24.46], [-3.37, -10.29, 24.62], [-3.37, -13.82, 24.62], [-5.05, -12.3, 24.78], [-3.37, -13.74, 26.91], [-5.04, -8.65, 27.03], [-5.04, -12.25, 27.01], [-3.35, -10.7, 27.2], [-5.02, -12.13, 29.45], [-6.76, -14.09, 29.5], [-6.69, -10.6, 29.33], [-5.02, -9.11, 29.7], [-6.75, -12.4, 7.57], [-8.42, -7.42, 7.34], [-8.42, -10.96, 7.78], [-6.75, -9.39, 7.78], [-8.43, -10.84, 9.85], [-6.74, -12.88, 10.02], [-6.74, -9.23, 9.98], [-8.43, -7.78, 10.14], [-6.74, -9.22, 12.27], [-8.42, -11.23, 12.43], [-8.42, -7.69, 12.43], [-6.74, -13.25, 12.59], [-8.42, -7.61, 14.71], [-6.74, -9.63, 14.87], [-6.74, -13.17, 14.87], [-8.42, -11.64, 15.03], [-6.74, -13.09, 17.15], [-8.42, -8.02, 17.31], [-8.42, -11.56, 17.31], [-6.74, -10.04, 17.47], [-8.42, -11.48, 19.58], [-6.74, -13.5, 19.74], [-6.74, -9.96, 19.74], [-8.42, -8.43, 19.91], [-6.74, -9.88, 22.02], [-8.42, -11.89, 22.18], [-8.42, -8.35, 22.18], [-6.74, -13.9, 22.34], [-8.42, -8.27, 24.46], [-6.74, -10.29, 24.62], [-6.74, -13.82, 24.62], [-8.42, -12.3, 24.78], [-6.74, -13.74, 26.91], [-8.41, -8.65, 27.03], [-8.41, -12.24, 27.01], [-6.71, -10.7, 27.2], [-8.39, -12.12, 29.43], [-3.39, -14.1, 29.47], [-3.32, -10.6, 29.33], [-8.39, -9.11, 29.64], [-6.05, -3.47, 43.06], [-2.71, -4.48, 42.63], [-7.09, -5.66, 40.47], [-3.75, -6.62, 39.99], [-2.26, -4.31, 37.67], [-5.67, -5.26, 37.22], [-3.3, -6.54, 34.81], [-7.33, -3.76, 34.54], [-5.04, -5.0, 32.07], [-1.7, -5.31, 31.8], [-5.21, -7.01, 43.06], [-8.6, -8.02, 42.63], [-6.25, -9.2, 40.47], [-2.9, -10.16, 39.99], [-8.16, -7.84, 37.67], [-4.83, -8.8, 37.22], [-2.78, -10.15, 34.84], [-6.7, -7.27, 34.46], [-4.9, -8.84, 32.02], [-8.31, -8.93, 31.92], [-4.37, -10.55, 43.06], [-7.76, -11.56, 42.63], [-5.41, -12.73, 40.47], [-8.8, -13.7, 39.99], [-7.32, -11.38, 37.67], [-3.99, -12.34, 37.22], [-8.34, -13.63, 34.97], [-6.21, -10.85, 34.55], [-4.83, -12.25, 31.85], [-8.29, -12.2, 31.87], [-3.53, -14.08, 43.06], [-3.55, -0.94, 42.63], [-1.19, -2.12, 40.47], [-4.59, -3.09, 39.99], [-3.1, -0.77, 37.67], [-6.51, -1.72, 37.22], [-3.98, -2.97, 34.94], [-1.58, -0.24, 34.57], [-5.52, -1.66, 32.07], [-2.13, -2.01, 31.87]], "relaxed_positions_A": [[-3.38, -5.33, 7.57], [-5.05, -0.34, 7.34], [-5.05, -3.89, 7.78], [-3.38, -2.31, 7.78], [-5.06, -3.76, 9.85], [-3.37, -5.8, 10.02], [-3.37, -2.16, 9.98], [-5.06, -0.7, 10.14], [-3.37, -2.14, 12.27], [-5.05, -4.16, 12.43], [-5.05, -0.62, 12.43], [-3.37, -6.17, 12.59], [-5.05, -0.54, 14.71], [-3.37, -2.55, 14.87], [-3.37, -6.09, 14.87], [-5.05, -4.57, 15.03], [-3.37, -6.01, 17.15], [-5.05, -0.95, 17.31], [-5.05, -4.49, 17.31], [-3.37, -2.96, 17.47], [-5.05, -4.4, 19.58], [-3.37, -6.42, 19.74], [-3.37, -2.88, 19.74], [-5.05, -1.36, 19.91], [-3.37, -2.8, 22.02], [-5.05, -4.81, 22.18], [-5.05, -1.28, 22.18], [-3.37, -6.83, 22.34], [-5.05, -1.2, 24.46], [-3.37, -3.21, 24.62], [-3.37, -6.75, 24.62], [-5.05, -5.22, 24.78], [-3.37, -6.65, 26.93], [-5.07, -1.56, 27.03], [-5.06, -5.18, 26.98], [-3.39, -3.62, 27.22], [-5.08, -5.03, 29.47], [-6.72, -6.99, 29.53], [-6.77, -3.53, 29.32], [-5.11, -2.05, 29.74], [-6.75, -5.33, 7.57], [-1.68, -0.34, 7.34], [-1.68, -3.89, 7.78], [-6.75, -2.31, 7.78], [-1.69, -3.76, 9.85], [-6.74, -5.8, 10.02], [-6.74, -2.16, 9.98], [-1.69, -0.7, 10.14], [-6.74, -2.14, 12.27], [-1.68, -4.16, 12.43], [-1.68, -0.62, 12.43], [-6.74, -6.17, 12.59], [-1.68, -0.54, 14.71], [-6.74, -2.55, 14.87], [-6.74, -6.09, 14.87], [-1.68, -4.57, 15.03], [-6.74, -6.01, 17.15], [-1.68, -0.95, 17.31], [-1.68, -4.49, 17.31], [-6.74, -2.96, 17.47], [-1.68, -4.4, 19.58], [-6.74, -6.42, 19.74], [-6.74, -2.88, 19.74], [-1.68, -1.36, 19.91], [-6.74, -2.8, 22.02], [-1.68, -4.81, 22.18], [-1.68, -1.28, 22.18], [-6.74, -6.83, 22.34], [-1.68, -1.2, 24.46], [-6.74, -3.21, 24.62], [-6.74, -6.75, 24.62], [-1.68, -5.22, 24.78], [-6.74, -6.65, 26.93], [-1.7, -1.56, 27.03], [-1.69, -5.18, 26.99], [-6.75, -3.61, 27.23], [-1.7, -5.04, 29.44], [-3.36, -6.99, 29.52], [-3.43, -3.54, 29.31], [-1.74, -2.05, 29.66], [-3.38, -12.4, 7.57], [-5.05, -7.42, 7.34], [-5.05, -10.96, 7.78], [-3.38, -9.39, 7.78], [-5.06, -10.84, 9.85], [-3.37, -12.88, 10.02], [-3.37, -9.23, 9.98], [-5.06, -7.78, 10.14], [-3.37, -9.22, 12.27], [-5.05, -11.23, 12.43], [-5.05, -7.69, 12.43], [-3.37, -13.25, 12.59], [-5.05, -7.61, 14.71], [-3.37, -9.63, 14.87], [-3.37, -13.17, 14.87], [-5.05, -11.64, 15.03], [-3.37, -13.09, 17.15], [-5.05, -8.02, 17.31], [-5.05, -11.56, 17.31], [-3.37, -10.04, 17.47], [-5.05, -11.48, 19.58], [-3.37, -13.5, 19.74], [-3.37, -9.96, 19.74], [-5.05, -8.43, 19.91], [-3.37, -9.88, 22.02], [-5.05, -11.89, 22.18], [-5.05, -8.35, 22.18], [-3.37, -13.9, 22.34], [-5.05, -8.27, 24.46], [-3.37, -10.29, 24.62], [-3.37, -13.82, 24.62], [-5.05, -12.3, 24.78], [-3.37, -13.73, 26.94], [-5.05, -8.63, 27.02], [-5.05, -12.26, 26.98], [-3.36, -10.69, 27.22], [-5.06, -12.1, 29.49], [-6.77, -14.07, 29.51], [-6.71, -10.59, 29.31], [-5.02, -9.12, 29.71], [-6.75, -12.4, 7.57], [-8.42, -7.42, 7.34], [-8.42, -10.96, 7.78], [-6.75, -9.39, 7.78], [-8.43, -10.84, 9.85], [-6.74, -12.88, 10.02], [-6.74, -9.23, 9.98], [-8.43, -7.78, 10.14], [-6.74, -9.22, 12.27], [-8.42, -11.23, 12.43], [-8.42, -7.69, 12.43], [-6.74, -13.25, 12.59], [-8.42, -7.61, 14.71], [-6.74, -9.63, 14.87], [-6.74, -13.17, 14.87], [-8.42, -11.64, 15.03], [-6.74, -13.09, 17.15], [-8.42, -8.02, 17.31], [-8.42, -11.56, 17.31], [-6.74, -10.04, 17.47], [-8.42, -11.48, 19.58], [-6.74, -13.5, 19.74], [-6.74, -9.96, 19.74], [-8.42, -8.43, 19.91], [-6.74, -9.88, 22.02], [-8.42, -11.89, 22.18], [-8.42, -8.35, 22.18], [-6.74, -13.9, 22.34], [-8.42, -8.27, 24.46], [-6.74, -10.29, 24.62], [-6.74, -13.82, 24.62], [-8.42, -12.3, 24.78], [-6.74, -13.73, 26.94], [-8.42, -8.63, 27.02], [-8.42, -12.25, 26.98], [-6.73, -10.69, 27.22], [-8.41, -12.1, 29.49], [-3.4, -14.08, 29.53], [-3.34, -10.58, 29.31], [-8.4, -9.12, 29.67], [-5.85, -3.54, 42.93], [-2.51, -4.55, 42.5], [-6.89, -5.73, 40.34], [-3.55, -6.69, 39.86], [-2.06, -4.37, 37.54], [-5.47, -5.33, 37.08], [-3.21, -6.62, 34.69], [-7.07, -3.76, 34.47], [-5.02, -5.05, 31.96], [-1.72, -5.11, 31.88], [-5.01, -7.08, 42.93], [-8.4, -8.08, 42.5], [-6.05, -9.26, 40.34], [-2.7, -10.23, 39.86], [-7.96, -7.91, 37.54], [-4.63, -8.87, 37.08], [-2.76, -10.25, 34.78], [-6.61, -7.26, 34.37], [-4.79, -8.88, 32.0], [-8.2, -8.94, 31.95], [-4.17, -10.61, 42.93], [-7.56, -11.62, 42.5], [-5.21, -12.8, 40.34], [-8.6, -13.77, 39.86], [-7.12, -11.45, 37.54], [-3.79, -12.41, 37.08], [-8.04, -13.7, 34.8], [-6.21, -10.73, 34.52], [-5.02, -12.16, 31.84], [-8.45, -12.15, 31.87], [-3.32, -14.15, 42.93], [-3.35, -1.01, 42.5], [-0.99, -2.19, 40.34], [-4.39, -3.15, 39.86], [-2.9, -0.84, 37.54], [-6.31, -1.79, 37.08], [-3.74, -3.09, 34.8], [-1.31, -0.22, 34.45], [-5.4, -1.78, 32.03], [-2.05, -1.9, 31.86]], "largest_force_eV_per_A": 0.064}, "notes_on_the_results": {"warnings": ["The Fermi level has reached r²SCAN's own conduction band, whose carriers hold it back, so the barriers are less sure. The edges are read just behind the relaxed atoms.", "A negative barrier's size isn't reliable, since the edges were corrected after the charge had settled, and the k-mesh misses the band's extremum. It means that there is little or no barrier, and that the other is about the gap.", "The joined cell has rearranged, moving an atom of Tb in Tb by 2.0 Å, and another search could end elsewhere."]}, "run_times": ["structure search with the learned potential PET-MAD and D3 (200 atoms): 305 s on 16 vCPUs (AMD EPYC).", "r²SCAN+rVV10 potentials and edges of a bulk crystal in our DFT code (4 atoms): 5 s on 16 vCPUs (AMD EPYC).", "HSE06 band edges of a bulk crystal in our DFT code (4 atoms): 13 s on 16 vCPUs (AMD EPYC).", "r²SCAN+rVV10 relaxation of a slab in our DFT code, 3 runs (40 to 200 atoms): 106 to 2,593 s each on 16 vCPUs (AMD EPYC).", "r²SCAN+rVV10 single point of a slab in our DFT code (200 atoms): 367 s on 60 vCPUs (Intel Xeon).", "r²SCAN+rVV10 single point of a slab in our DFT code, 2 runs (40 to 160 atoms): 51 to 189 s each on 16 vCPUs (AMD EPYC)."]}